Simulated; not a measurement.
{"series": "Diffusion of Pd along grain boundaries of Cu (fcc)", "what_changes": "the boundary", "about": "These values are gathered from the members' own records, and the series may have further members that aren't given here. A pair of members is compared in the methods that have both. The methods disagree on it if two put it in opposite orders, each by more than any stated margin, and it's otherwise too close to tell if one is within that margin. Signs are counted likewise. A percentage is null where the mean size is within the margin. Agreement between methods doesn't show that they're right.", "quantities": [{"quantity": "activation energy in the easiest direction, in eV", "methods_and_checks": ["r²SCAN forms and saddles in the DFT code, from a learned potential's search, with the other methods as single points on those structures, scaled to their own lattices. They're at 0 K, with one defect in a small periodic cell. Each activation energy counts from the lowest state in its own cell, so a boundary that binds the mover can have a higher one than the crystal and still carry more. H, B, C, N and O were made to travel only as interstitials. This sort missed its lab check, of activation energies in metals. Differences between guests in one metal were off by 0.41 eV, or 148% of their measured size. Differences between metals' self-diffusion were off by 0.50 eV, or 54% of their measured size. Most guests' measurements are of the triple product, which includes segregation, and were compared with the route's top over the guest in the perfect crystal. The median of three of our higher-energy boundaries stood for a polycrystal. Each was taken in its easiest direction, though a real polycrystal needs the harder ones too."], "members": [{"member": "Σ3 (111)[1-10] symmetric tilt boundary", "r²SCAN": 2.01, "PBEsol": 2.14, "RPBE": 1.77}, {"member": "Σ11 (113)[1-10] symmetric tilt boundary", "r²SCAN": 1.38, "PBEsol": 1.49, "RPBE": 1.2}, {"member": "Σ3 (112)[1-10] symmetric tilt boundary", "note": "For Pd as an interstitial, or on a site beside an interstitial Cu atom, at the boundary: in its lowest form the two sides have sheared by 0.6 Å, which one defect couldn't do to a wide boundary, so its energy depends on the cell's coverage.", "r²SCAN": 1.35, "PBEsol": 1.45, "RPBE": 1.15}, {"member": "Σ9 (114)[1-10] symmetric tilt boundary", "note": "For Pd as an interstitial, or on a site beside an interstitial Cu atom, at the boundary: the host can rebuild around it into a structure that is 0.13 eV lower in r²SCAN, at the relaxations' settings. That was set aside, so its forms here are only metastable, and a route through rebuilt ones might have a lower top.", "r²SCAN": 1.71, "PBEsol": 1.86, "RPBE": 1.49}, {"member": "Σ5 (001) twist boundary", "r²SCAN": 1.07, "PBEsol": 1.12, "RPBE": 0.9}, {"member": "Σ13 (320)[001] symmetric tilt boundary", "r²SCAN": 1.19, "PBEsol": 1.24, "RPBE": 0.98}, {"member": "Σ9 (221)[1-10] symmetric tilt boundary", "r²SCAN": 1.12, "PBEsol": 1.17, "RPBE": 0.94}, {"member": "Σ19 (331)[1-10] symmetric tilt boundary", "note": "For Pd in place of Cu, with one Cu vacancy, at the boundary: in this narrow cell it can travel through its periodic image, by a closed row of displaced atoms or by leaving a part of itself behind, which is no lone defect's route. Such forms, and the hops whose proposed paths do so, were set aside. For Pd as an interstitial, or on a site beside an interstitial Cu atom, at the boundary: in this narrow cell it can travel through its periodic image, by a closed row of displaced atoms or by leaving a part of itself behind, which is no lone defect's route. Such forms, and the hops whose proposed paths do so, were set aside. ", "r²SCAN": 1.16, "PBEsol": 1.3, "RPBE": 1.02}, {"member": "Σ13 (431)[-111] symmetric tilt boundary", "note": "For Pd as an interstitial, or on a site beside an interstitial Cu atom, at the boundary: in this narrow cell it can travel through its periodic image, by a closed row of displaced atoms or by leaving a part of itself behind, which is no lone defect's route. Such forms, and the hops whose proposed paths do so, were set aside. ", "r²SCAN": 1.61, "PBEsol": 1.7, "RPBE": 1.37}, {"member": "Σ7 (321)[-111] symmetric tilt boundary", "r²SCAN": 1.28, "PBEsol": 1.36, "RPBE": 1.1}, {"member": "Σ5 (310)[001] symmetric tilt boundary", "r²SCAN": 1.4, "PBEsol": 1.45, "RPBE": 1.2}, {"member": "Σ17 (410)[001] symmetric tilt boundary", "note": "For Pd in place of Cu, with one Cu vacancy, at the boundary: in this narrow cell it can travel through its periodic image, by a closed row of displaced atoms or by leaving a part of itself behind, which is no lone defect's route. Such forms, and the hops whose proposed paths do so, were set aside. ", "r²SCAN": 1.23, "PBEsol": 1.22, "RPBE": 1.0}, {"member": "Σ5 (210)[001] symmetric tilt boundary", "note": "For Pd in place of Cu, with one Cu vacancy, at the boundary: at its highest point along [001] the two sides have sheared by 0.4 Å, which one defect couldn't do to a wide boundary, so that barrier may depend on the cell's width.", "r²SCAN": 1.21, "PBEsol": 1.19, "RPBE": 0.96}], "agreement": {"margin": 0.05, "all methods": {"on_each_member's_sign": {"agree": 13, "disagree": 0}, "on_each_pair's_order": {"agree": 62, "disagree": 1, "too_close_to_tell": 15}}, "PBEsol against r²SCAN": {"on_each_member's_sign": {"agree": 13, "disagree": 0}, "on_each_pair's_order": {"agree": 64, "disagree": 1, "too_close_to_tell": 13}, "mean_difference": 0.0746, "mean_absolute_difference_as_percent_of_the_mean_size": 5.8, "mean_absolute_difference_in_changes_between_members_as_percent_of_their_mean_size": 21.0}, "RPBE against r²SCAN": {"on_each_member's_sign": {"agree": 13, "disagree": 0}, "on_each_pair's_order": {"agree": 63, "disagree": 0, "too_close_to_tell": 15}, "mean_difference": -0.203, "mean_absolute_difference_as_percent_of_the_mean_size": 14.9, "mean_absolute_difference_in_changes_between_members_as_percent_of_their_mean_size": 13.0}}}, {"quantity": "segregation energy of the lowest state, in eV (negative where it's bound)", "methods_and_checks": ["r²SCAN forms and saddles in the DFT code, from a learned potential's search, with the other methods as single points on those structures, scaled to their own lattices. They're at 0 K, with one defect in a small periodic cell. Each activation energy counts from the lowest state in its own cell, so a boundary that binds the mover can have a higher one than the crystal and still carry more. H, B, C, N and O were made to travel only as interstitials. This sort missed its lab check, of activation energies in metals. Differences between guests in one metal were off by 0.41 eV, or 148% of their measured size. Differences between metals' self-diffusion were off by 0.50 eV, or 54% of their measured size. Most guests' measurements are of the triple product, which includes segregation, and were compared with the route's top over the guest in the perfect crystal. The median of three of our higher-energy boundaries stood for a polycrystal. Each was taken in its easiest direction, though a real polycrystal needs the harder ones too."], "members": [{"member": "Σ3 (111)[1-10] symmetric tilt boundary", "r²SCAN": 0.01, "PBEsol": 0.01, "RPBE": 0.0}, {"member": "Σ11 (113)[1-10] symmetric tilt boundary", "r²SCAN": -0.13, "PBEsol": -0.12, "RPBE": -0.09}, {"member": "Σ3 (112)[1-10] symmetric tilt boundary", "note": "For Pd as an interstitial, or on a site beside an interstitial Cu atom, at the boundary: in its lowest form the two sides have sheared by 0.6 Å, which one defect couldn't do to a wide boundary, so its energy depends on the cell's coverage.", "r²SCAN": -0.14, "PBEsol": -0.14, "RPBE": -0.1}, {"member": "Σ9 (114)[1-10] symmetric tilt boundary", "note": "For Pd as an interstitial, or on a site beside an interstitial Cu atom, at the boundary: the host can rebuild around it into a structure that is 0.13 eV lower in r²SCAN, at the relaxations' settings. That was set aside, so its forms here are only metastable, and a route through rebuilt ones might have a lower top.", "r²SCAN": -0.33, "PBEsol": -0.32, "RPBE": -0.25}, {"member": "Σ5 (001) twist boundary", "r²SCAN": -0.31, "PBEsol": -0.29, "RPBE": -0.23}, {"member": "Σ13 (320)[001] symmetric tilt boundary", "r²SCAN": -0.39, "PBEsol": -0.37, "RPBE": -0.28}, {"member": "Σ9 (221)[1-10] symmetric tilt boundary", "r²SCAN": -0.11, "PBEsol": -0.09, "RPBE": -0.07}, {"member": "Σ19 (331)[1-10] symmetric tilt boundary", "note": "For Pd in place of Cu, with one Cu vacancy, at the boundary: in this narrow cell it can travel through its periodic image, by a closed row of displaced atoms or by leaving a part of itself behind, which is no lone defect's route. Such forms, and the hops whose proposed paths do so, were set aside. For Pd as an interstitial, or on a site beside an interstitial Cu atom, at the boundary: in this narrow cell it can travel through its periodic image, by a closed row of displaced atoms or by leaving a part of itself behind, which is no lone defect's route. Such forms, and the hops whose proposed paths do so, were set aside. ", "r²SCAN": -0.19, "PBEsol": -0.19, "RPBE": -0.14}, {"member": "Σ13 (431)[-111] symmetric tilt boundary", "note": "For Pd as an interstitial, or on a site beside an interstitial Cu atom, at the boundary: in this narrow cell it can travel through its periodic image, by a closed row of displaced atoms or by leaving a part of itself behind, which is no lone defect's route. Such forms, and the hops whose proposed paths do so, were set aside. ", "r²SCAN": -0.33, "PBEsol": -0.31, "RPBE": -0.23}, {"member": "Σ7 (321)[-111] symmetric tilt boundary", "r²SCAN": -0.31, "PBEsol": -0.3, "RPBE": -0.22}, {"member": "Σ5 (310)[001] symmetric tilt boundary", "r²SCAN": -0.47, "PBEsol": -0.46, "RPBE": -0.34}, {"member": "Σ17 (410)[001] symmetric tilt boundary", "note": "For Pd in place of Cu, with one Cu vacancy, at the boundary: in this narrow cell it can travel through its periodic image, by a closed row of displaced atoms or by leaving a part of itself behind, which is no lone defect's route. Such forms, and the hops whose proposed paths do so, were set aside. ", "r²SCAN": -0.51, "PBEsol": -0.49, "RPBE": -0.37}, {"member": "Σ5 (210)[001] symmetric tilt boundary", "note": "For Pd in place of Cu, with one Cu vacancy, at the boundary: at its highest point along [001] the two sides have sheared by 0.4 Å, which one defect couldn't do to a wide boundary, so that barrier may depend on the cell's width.", "r²SCAN": -0.34, "PBEsol": -0.32, "RPBE": -0.25}], "agreement": {"margin": 0.05, "all methods": {"on_each_member's_sign": {"agree": 12, "disagree": 0, "too_close_to_tell": 1}, "on_each_pair's_order": {"agree": 58, "disagree": 0, "too_close_to_tell": 20}}, "PBEsol against r²SCAN": {"on_each_member's_sign": {"agree": 12, "disagree": 0, "too_close_to_tell": 1}, "on_each_pair's_order": {"agree": 61, "disagree": 0, "too_close_to_tell": 17}, "mean_difference": 0.0123, "mean_absolute_difference_as_percent_of_the_mean_size": 4.5, "mean_absolute_difference_in_changes_between_members_as_percent_of_their_mean_size": 5.2}, "RPBE against r²SCAN": {"on_each_member's_sign": {"agree": 12, "disagree": 0, "too_close_to_tell": 1}, "on_each_pair's_order": {"agree": 58, "disagree": 0, "too_close_to_tell": 20}, "mean_difference": 0.0754, "mean_absolute_difference_as_percent_of_the_mean_size": 28.0, "mean_absolute_difference_in_changes_between_members_as_percent_of_their_mean_size": 27.7}}}, {"quantity": "activation energy in the easiest direction less the perfect crystal's, in eV", "methods_and_checks": ["r²SCAN forms and saddles in the DFT code, from a learned potential's search, with the other methods as single points on those structures, scaled to their own lattices. They're at 0 K, with one defect in a small periodic cell. Each activation energy counts from the lowest state in its own cell, so a boundary that binds the mover can have a higher one than the crystal and still carry more. H, B, C, N and O were made to travel only as interstitials. This sort missed its lab check, of activation energies in metals. Differences between guests in one metal were off by 0.41 eV, or 148% of their measured size. Differences between metals' self-diffusion were off by 0.50 eV, or 54% of their measured size. Most guests' measurements are of the triple product, which includes segregation, and were compared with the route's top over the guest in the perfect crystal. The median of three of our higher-energy boundaries stood for a polycrystal. Each was taken in its easiest direction, though a real polycrystal needs the harder ones too."], "members": [{"member": "Σ3 (111)[1-10] symmetric tilt boundary", "r²SCAN": -0.06, "PBEsol": -0.06, "RPBE": -0.06}, {"member": "Σ11 (113)[1-10] symmetric tilt boundary", "r²SCAN": -0.69, "PBEsol": -0.72, "RPBE": -0.62}, {"member": "Σ3 (112)[1-10] symmetric tilt boundary", "note": "For Pd as an interstitial, or on a site beside an interstitial Cu atom, at the boundary: in its lowest form the two sides have sheared by 0.6 Å, which one defect couldn't do to a wide boundary, so its energy depends on the cell's coverage.", "r²SCAN": -0.72, "PBEsol": -0.75, "RPBE": -0.68}, {"member": "Σ9 (114)[1-10] symmetric tilt boundary", "note": "For Pd as an interstitial, or on a site beside an interstitial Cu atom, at the boundary: the host can rebuild around it into a structure that is 0.13 eV lower in r²SCAN, at the relaxations' settings. That was set aside, so its forms here are only metastable, and a route through rebuilt ones might have a lower top.", "r²SCAN": -0.36, "PBEsol": -0.34, "RPBE": -0.33}, {"member": "Σ5 (001) twist boundary", "r²SCAN": -1.0, "PBEsol": -1.08, "RPBE": -0.92}, {"member": "Σ13 (320)[001] symmetric tilt boundary", "r²SCAN": -0.88, "PBEsol": -0.96, "RPBE": -0.84}, {"member": "Σ9 (221)[1-10] symmetric tilt boundary", "r²SCAN": -0.95, "PBEsol": -1.03, "RPBE": -0.88}, {"member": "Σ19 (331)[1-10] symmetric tilt boundary", "note": "For Pd in place of Cu, with one Cu vacancy, at the boundary: in this narrow cell it can travel through its periodic image, by a closed row of displaced atoms or by leaving a part of itself behind, which is no lone defect's route. Such forms, and the hops whose proposed paths do so, were set aside. For Pd as an interstitial, or on a site beside an interstitial Cu atom, at the boundary: in this narrow cell it can travel through its periodic image, by a closed row of displaced atoms or by leaving a part of itself behind, which is no lone defect's route. Such forms, and the hops whose proposed paths do so, were set aside. ", "r²SCAN": -0.91, "PBEsol": -0.9, "RPBE": -0.8}, {"member": "Σ13 (431)[-111] symmetric tilt boundary", "note": "For Pd as an interstitial, or on a site beside an interstitial Cu atom, at the boundary: in this narrow cell it can travel through its periodic image, by a closed row of displaced atoms or by leaving a part of itself behind, which is no lone defect's route. Such forms, and the hops whose proposed paths do so, were set aside. ", "r²SCAN": -0.46, "PBEsol": -0.51, "RPBE": -0.45}, {"member": "Σ7 (321)[-111] symmetric tilt boundary", "r²SCAN": -0.79, "PBEsol": -0.84, "RPBE": -0.72}, {"member": "Σ5 (310)[001] symmetric tilt boundary", "r²SCAN": -0.66, "PBEsol": -0.76, "RPBE": -0.62}, {"member": "Σ17 (410)[001] symmetric tilt boundary", "note": "For Pd in place of Cu, with one Cu vacancy, at the boundary: in this narrow cell it can travel through its periodic image, by a closed row of displaced atoms or by leaving a part of itself behind, which is no lone defect's route. Such forms, and the hops whose proposed paths do so, were set aside. ", "r²SCAN": -0.84, "PBEsol": -0.98, "RPBE": -0.82}, {"member": "Σ5 (210)[001] symmetric tilt boundary", "note": "For Pd in place of Cu, with one Cu vacancy, at the boundary: at its highest point along [001] the two sides have sheared by 0.4 Å, which one defect couldn't do to a wide boundary, so that barrier may depend on the cell's width.", "r²SCAN": -0.86, "PBEsol": -1.02, "RPBE": -0.86}], "agreement": {"margin": 0.05, "all methods": {"on_each_member's_sign": {"agree": 13, "disagree": 0}, "on_each_pair's_order": {"agree": 62, "disagree": 1, "too_close_to_tell": 15}}, "PBEsol against r²SCAN": {"on_each_member's_sign": {"agree": 13, "disagree": 0}, "on_each_pair's_order": {"agree": 64, "disagree": 1, "too_close_to_tell": 13}, "mean_difference": -0.0592, "mean_absolute_difference_as_percent_of_the_mean_size": 9.0, "mean_absolute_difference_in_changes_between_members_as_percent_of_their_mean_size": 21.8}, "RPBE against r²SCAN": {"on_each_member's_sign": {"agree": 13, "disagree": 0}, "on_each_pair's_order": {"agree": 64, "disagree": 0, "too_close_to_tell": 14}, "mean_difference": 0.0446, "mean_absolute_difference_as_percent_of_the_mean_size": 6.3, "mean_absolute_difference_in_changes_between_members_as_percent_of_their_mean_size": 13.3}}}, {"quantity": "activation energy of that mover's dilute flux in the easiest direction less the perfect crystal's, in eV (with the segregation energy counted)", "methods_and_checks": ["r²SCAN forms and saddles in the DFT code, from a learned potential's search, with the other methods as single points on those structures, scaled to their own lattices. They're at 0 K, with one defect in a small periodic cell. Each activation energy counts from the lowest state in its own cell, so a boundary that binds the mover can have a higher one than the crystal and still carry more. H, B, C, N and O were made to travel only as interstitials. This sort missed its lab check, of activation energies in metals. Differences between guests in one metal were off by 0.41 eV, or 148% of their measured size. Differences between metals' self-diffusion were off by 0.50 eV, or 54% of their measured size. Most guests' measurements are of the triple product, which includes segregation, and were compared with the route's top over the guest in the perfect crystal. The median of three of our higher-energy boundaries stood for a polycrystal. Each was taken in its easiest direction, though a real polycrystal needs the harder ones too."], "members": [{"member": "Σ3 (111)[1-10] symmetric tilt boundary", "r²SCAN": -0.05, "PBEsol": -0.05, "RPBE": -0.05}, {"member": "Σ11 (113)[1-10] symmetric tilt boundary", "r²SCAN": -0.82, "PBEsol": -0.84, "RPBE": -0.72}, {"member": "Σ3 (112)[1-10] symmetric tilt boundary", "note": "For Pd as an interstitial, or on a site beside an interstitial Cu atom, at the boundary: in its lowest form the two sides have sheared by 0.6 Å, which one defect couldn't do to a wide boundary, so its energy depends on the cell's coverage.", "r²SCAN": -0.86, "PBEsol": -0.89, "RPBE": -0.78}, {"member": "Σ9 (114)[1-10] symmetric tilt boundary", "note": "For Pd as an interstitial, or on a site beside an interstitial Cu atom, at the boundary: the host can rebuild around it into a structure that is 0.13 eV lower in r²SCAN, at the relaxations' settings. That was set aside, so its forms here are only metastable, and a route through rebuilt ones might have a lower top.", "r²SCAN": -0.69, "PBEsol": -0.66, "RPBE": -0.58}, {"member": "Σ5 (001) twist boundary", "r²SCAN": -1.31, "PBEsol": -1.37, "RPBE": -1.14}, {"member": "Σ13 (320)[001] symmetric tilt boundary", "r²SCAN": -1.27, "PBEsol": -1.34, "RPBE": -1.12}, {"member": "Σ9 (221)[1-10] symmetric tilt boundary", "r²SCAN": -1.05, "PBEsol": -1.13, "RPBE": -0.95}, {"member": "Σ19 (331)[1-10] symmetric tilt boundary", "note": "For Pd in place of Cu, with one Cu vacancy, at the boundary: in this narrow cell it can travel through its periodic image, by a closed row of displaced atoms or by leaving a part of itself behind, which is no lone defect's route. Such forms, and the hops whose proposed paths do so, were set aside. For Pd as an interstitial, or on a site beside an interstitial Cu atom, at the boundary: in this narrow cell it can travel through its periodic image, by a closed row of displaced atoms or by leaving a part of itself behind, which is no lone defect's route. Such forms, and the hops whose proposed paths do so, were set aside. ", "r²SCAN": -1.09, "PBEsol": -1.09, "RPBE": -0.94}, {"member": "Σ13 (431)[-111] symmetric tilt boundary", "note": "For Pd as an interstitial, or on a site beside an interstitial Cu atom, at the boundary: in this narrow cell it can travel through its periodic image, by a closed row of displaced atoms or by leaving a part of itself behind, which is no lone defect's route. Such forms, and the hops whose proposed paths do so, were set aside. ", "r²SCAN": -0.79, "PBEsol": -0.82, "RPBE": -0.68}, {"member": "Σ7 (321)[-111] symmetric tilt boundary", "r²SCAN": -1.1, "PBEsol": -1.15, "RPBE": -0.94}, {"member": "Σ5 (310)[001] symmetric tilt boundary", "r²SCAN": -1.14, "PBEsol": -1.22, "RPBE": -0.96}, {"member": "Σ17 (410)[001] symmetric tilt boundary", "note": "For Pd in place of Cu, with one Cu vacancy, at the boundary: in this narrow cell it can travel through its periodic image, by a closed row of displaced atoms or by leaving a part of itself behind, which is no lone defect's route. Such forms, and the hops whose proposed paths do so, were set aside. ", "r²SCAN": -1.35, "PBEsol": -1.47, "RPBE": -1.19}, {"member": "Σ5 (210)[001] symmetric tilt boundary", "note": "For Pd in place of Cu, with one Cu vacancy, at the boundary: at its highest point along [001] the two sides have sheared by 0.4 Å, which one defect couldn't do to a wide boundary, so that barrier may depend on the cell's width.", "r²SCAN": -1.21, "PBEsol": -1.34, "RPBE": -1.11}], "agreement": {"margin": 0.05, "all methods": {"on_each_member's_sign": {"agree": 12, "disagree": 0, "too_close_to_tell": 1}, "on_each_pair's_order": {"agree": 66, "disagree": 0, "too_close_to_tell": 12}}, "PBEsol against r²SCAN": {"on_each_member's_sign": {"agree": 12, "disagree": 0, "too_close_to_tell": 1}, "on_each_pair's_order": {"agree": 67, "disagree": 0, "too_close_to_tell": 11}, "mean_difference": -0.0492, "mean_absolute_difference_as_percent_of_the_mean_size": 5.5, "mean_absolute_difference_in_changes_between_members_as_percent_of_their_mean_size": 14.9}, "RPBE against r²SCAN": {"on_each_member's_sign": {"agree": 12, "disagree": 0, "too_close_to_tell": 1}, "on_each_pair's_order": {"agree": 66, "disagree": 0, "too_close_to_tell": 12}, "mean_difference": 0.121, "mean_absolute_difference_as_percent_of_the_mean_size": 12.3, "mean_absolute_difference_in_changes_between_members_as_percent_of_their_mean_size": 14.3}}}]}